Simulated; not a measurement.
{"property": "nucleation of a metal on a surface: a small cluster, flat against heaped", "metal": "Bi", "atoms": 4, "substrate": "a free monolayer of MoS₂, with one top S in 16 missing", "series": ["Bi clusters on a free monolayer of MoS₂, with one top S in 16 missing, by the number of atoms", "Clusters of 4 atoms on a free monolayer of MoS₂, with one top S in 16 missing, by the metal", "Clusters of 4 Bi atoms, by the substrate"], "slab": "The sheet has the bulk crystal's lattice, and one atom is held so that it can't drift. Its cell has 47 atoms.", "method": "Plane-wave PAW DFT in our DFT code, with a dipole correction, a 2×2 k-mesh and 0.03 eV of Gaussian smearing, from which the energies are extrapolated to none. r²SCAN+rVV10 (cutoff 450 eV) chose the structures. PBEsol (420 eV) and rev-vdW-DF2 (420 eV) relaxed those again wherever they give a value, with no wider search. All are on r²SCAN+rVV10's lattice. HSE06+D3(BJ) (420 eV) gives single points on r²SCAN+rVV10's structures. r²SCAN+rVV10 in VASP (600 eV) gives single points on r²SCAN+rVV10's structures, for which two starts of the spins were tried. In our DFT code each final energy had a search for lower electronic states with collinear spins, which doesn't try every magnetic order. There is no spin–orbit, zero-point or thermal term, and no vibrations were calculated. The free atom is in each method's lowest state, which needn't be the real atom's.", "search": "The learned potentials PET-MAD-S v1.6.0 and PET-OMat-S v1.0.0 (with D3) and a third one relaxed 506 random, grown and altered starts, and any that split or came within 4.3 Å of its periodic image was dropped. r²SCAN+rVV10 at 450 eV on a 1×1 k-mesh shifted off Γ began to relax 16 of their low structures, and went on with 5, of which 3 had the full settings. A potential also chose some of the relaxations' steps, but every structure here ends on DFT's own forces (at most 0.06 eV/Å, or 0.08 in the other relaxed methods).", "definitions": "A cluster is heaped if an atom sits on top of others, or stands over 1.2 Å above one and clearly further from the slab, so an upright one counts. Any other is called flat, and can be tilted, puckered or even three-dimensional. Either may be a saddle. One under which a bond of the slab has parted counts apart, as reacted. Reactions, alloying and defects weren't searched for. But for their difference, the energies are of the lower of flat and heaped, and a positive binding is a gain.", "known_errors": "This method missed our own marks against measurements. In r²SCAN+rVV10, dimers' binding on metals had a median error of 47% (0.09 eV; always guessing the measured median gives 34%), too strong in 6 of 14, with the right sign in 10 of 11 changes over 0.1 eV. Lone atoms' binding, nearly all on metals, had a median error of 26% (0.53 eV; always guessing the measured median gives 15%), too strong in 21 of 26, with the right sign in 48 of 62 changes over 0.1 eV. Whether the flat cluster of six is the lower gave the observed wetting in 50 of 59 pairs, and wrongly said 'wets' in 9 and 'does not wet' in 0, while guessing that metals alone are wetted gets 50. No nitride, silica or passivated face was among these. A search of twice the effort from another seed, on 25 random pairs of this sort, ended over 0.1 eV lower for 8 of 129 structures and as much higher for 1 (by at most 1.2 eV, or 11% of that one's binding against free atoms). It found 6 forms that the first hadn't, and missed 3. With a denser mesh (and a metal one layer thicker) or a wider sheet, the binding per atom of 12 clusters of four against free atoms moved by at most 0.09 eV (2%). Heaped less flat moved by at most 0.11 eV (10% of its mean size), but for one case whose new search missed the lowest heap, by 2.0 eV.", "doubts": ["The lone adatom sits in the cell's one vacancy, so a binding against lone adatoms or smaller clusters sets one cluster on one vacancy against parts that each have their own. It's far weaker than the binding of an atom that arrives over the perfect sheet, and a negative value doesn't mean that the atoms repel.", "Some of these results are doubtful; see the notes after them."], "energies_eV": {"heaped less flat, for the whole cluster (positive if flat is lower)": {"r²SCAN+rVV10": -2.06, "PBEsol": -2.41, "rev-vdW-DF2": -2.02, "HSE06+D3(BJ)": -2.83, "r²SCAN+rVV10 in VASP": -2.03}, "binding per atom, against lone adatoms": {"r²SCAN+rVV10": -0.66, "PBEsol": -0.73, "rev-vdW-DF2": -0.59, "HSE06+D3(BJ)": -0.99}, "binding of the last atom, against a lone adatom": {"r²SCAN+rVV10": 0.03, "PBEsol": -0.06, "rev-vdW-DF2": 0.08}, "binding per atom, against free atoms": {"r²SCAN+rVV10": 2.28, "PBEsol": 2.68, "rev-vdW-DF2": 2.55, "HSE06+D3(BJ)": 2.74, "r²SCAN+rVV10 in VASP": 2.26}, "binding against two clusters, of 2 and 2 atoms": {"r²SCAN+rVV10": 1.34, "PBEsol": 1.05, "rev-vdW-DF2": 1.24, "HSE06+D3(BJ)": 0.74}}, "agreement_on_the_sign": {"heaped less flat, for the whole cluster (positive if flat is lower)": "all 4 methods agree", "binding per atom, against lone adatoms": "all 4 methods agree"}, "structures_in_r²SCAN+rVV10": {"surface_cell_ang": [[12.69, 0.0], [-6.35, 10.99]], "flat": {"shape": "planar", "raised_atoms": 0, "distances_between_neighbours_ang": [2.94, 2.94, 2.95, 2.99], "each_atom's_nearest_in_the_slab_ang": ["S 3.62", "S 3.57", "S 3.56", "S 3.48"], "heights_over_the_clean_slab's_highest_atom_but_H_ang": [3.16, 3.09, 3.44, 3.36], "largest_move_of_a_slab_atom_but_H_ang": 0.01, "bader_charge_e": 0.34, "atoms'_Hirshfeld_moments_muB": [0.7, -0.6, 0.6, -0.6], "moment_of_the_cell_muB": 0.0, "highest_filled_and_lowest_empty_level_on_the_mesh_from_the_vacuum_eV": [-5.01, -4.53], "binding_within_the_cluster_lifted_off_and_frozen_eV": 6.15, "binding_of_that_frozen_cluster_to_the_slab_eV": 0.89, "distance_to_its_periodic_image_ang": 8.7, "atoms_from_its_middle_ang": ["Bi -0.51 2.03 -0.11", "Bi -2.01 -0.55 -0.17", "Bi 0.51 -2.01 0.18", "Bi 2.01 0.54 0.10"], "nearest_slab_atoms_ang": ["S 2.79 0.22 -3.27", "S 1.19 -2.55 -3.27", "S -3.56 0.19 -3.30", "S -0.39 0.21 -3.29", "S -1.96 2.96 -3.30", "S -2.02 -2.61 -3.30", "S 1.23 3.02 -3.30"]}, "heaped": {"shape": "three-dimensional", "raised_atoms": 2, "distances_between_neighbours_ang": [2.87, 2.88, 2.93, 3.26], "each_atom's_nearest_in_the_slab_ang": ["S 4.20", "S 3.30", "Mo 2.82, Mo 2.82, Mo 2.86, S 3.20, S 3.20", "S 2.84"], "heights_over_the_clean_slab's_highest_atom_but_H_ang": [3.56, 3.04, 0.56, 2.69], "largest_move_of_a_slab_atom_but_H_ang": 0.18, "bader_charge_e": 0.72, "atoms'_Hirshfeld_moments_muB": [0.0, 0.0, 0.0, 0.0], "moment_of_the_cell_muB": 0.0, "highest_filled_and_lowest_empty_level_on_the_mesh_from_the_vacuum_eV": [-4.82, -3.56], "binding_within_the_cluster_lifted_off_and_frozen_eV": 5.55, "binding_of_that_frozen_cluster_to_the_slab_eV": 3.56, "distance_to_its_periodic_image_ang": 9.0, "atoms_from_its_middle_ang": ["Bi 0.73 -0.52 1.10", "Bi -2.08 -0.20 0.58", "Bi 1.69 -1.35 -1.90", "Bi -0.34 2.07 0.23"], "nearest_slab_atoms_ang": ["Mo 1.61 -3.19 -4.04", "Mo 3.25 -0.35 -4.03", "S 0.05 1.49 -2.53", "Mo 0.01 -0.38 -4.00", "S 3.23 -4.08 -2.50", "S 4.83 -1.30 -2.50", "S 0.02 -4.09 -2.49", "S 3.24 1.49 -2.49", "S -1.59 -1.32 -2.49"]}}, "states_in_HSE06+D3(BJ)": {"flat": {"moment_of_the_cell_muB": 0.0, "highest_filled_and_lowest_empty_level_on_the_mesh_from_the_vacuum_eV": [-5.08, -4.36]}, "heaped": {"moment_of_the_cell_muB": 0.0, "highest_filled_and_lowest_empty_level_on_the_mesh_from_the_vacuum_eV": [-4.96, -3.35]}, "clean slab": {"band_edges_from_the_vacuum_on_a_3x3_mesh_through_Gamma_eV": [-6.25, -4.62]}, "D3's_part_of_heaped_less_flat_which_can_jump_with_coordination_eV": -0.56}, "lone_adatom": {"binding_against_the_free_atom_eV": {"r²SCAN+rVV10": 2.93, "PBEsol": 3.41, "rev-vdW-DF2": 3.14, "HSE06+D3(BJ)": 3.73}, "in_r²SCAN+rVV10": {"each_atom's_nearest_in_the_slab_ang": ["Mo 2.86, Mo 2.87, Mo 2.90, S 3.19, S 3.20, S 3.24"], "heights_over_the_clean_slab's_highest_atom_but_H_ang": [0.61], "largest_move_of_a_slab_atom_but_H_ang": 0.14, "bader_charge_e": 0.35, "atoms'_Hirshfeld_moments_muB": [0.2], "moment_of_the_cell_muB": 1.0, "highest_filled_and_lowest_empty_level_on_the_mesh_from_the_vacuum_eV": [-5.63, -5.39]}}, "free_atom's_unpaired_electrons": {"r²SCAN+rVV10": 3.0, "PBEsol": 3.0, "rev-vdW-DF2": 3.0, "HSE06+D3(BJ)": 3.0, "r²SCAN+rVV10 in VASP": 3.0}, "clean_slab_in_r²SCAN+rVV10": {"band_edges_from_the_vacuum_on_a_3x3_mesh_through_Gamma_eV": [-6.02, -4.85]}, "other_runs": "Those of the lone adatom, the clean slab and the other references are in this pair's record of two atoms, and each smaller cluster's in its own.", "notes_on_the_results": {"doubts": ["Only the heaped cluster has an atom in the vacancy, so heaped less flat is largely the vacancy's binding, and not a preference of shape."]}, "run_times": ["relaxations with a learned potential, and not DFT, 5 runs (51 atoms): 2 to 19 s each on one shared H100.", "search for a cluster's structures on the learned potential PET-MAD-S v1.6.0 (51 atoms): 307 s on 8 vCPUs (AMD EPYC).", "search for a cluster's structures on the learned potential PET-OMat-S v1.0.0 (51 atoms): 292 s on 8 vCPUs (Intel Xeon).", "r²SCAN+rVV10 points of a first look at a cluster, in our DFT code, 6 runs (51 atoms): 75 to 159 s each on 8 vCPUs (AMD EPYC, AMD EPYC 9755, Intel Xeon).", "r²SCAN+rVV10 points of a first look at a cluster (first steps chosen on PET-OMat-S v1.0.0, corrected to them), in our DFT code, 4 runs (51 atoms): 86 to 122 s each on 8 vCPUs (AMD EPYC, AMD EPYC 9755).", "r²SCAN+rVV10 points of a first look at a cluster (first steps chosen on PET-MAD-S v1.6.0, corrected to them), in our DFT code, 6 runs (51 atoms): 73 to 229 s each on 8 vCPUs (AMD EPYC, AMD EPYC 9755).", "r²SCAN+rVV10 points that relax a cluster (first steps chosen on PET-OMat-S v1.0.0, corrected to them), in our DFT code (51 atoms): 458 s on 8 vCPUs (AMD EPYC 9755).", "r²SCAN+rVV10 points that relax a cluster, in our DFT code, 3 runs (51 atoms): 21 to 174 s each on 8 vCPUs (AMD EPYC, AMD EPYC 9755).", "r²SCAN+rVV10 points that relax a cluster (first steps chosen on PET-MAD-S v1.6.0, corrected to them), in our DFT code (51 atoms): 54 s on 8 vCPUs (AMD EPYC 9755).", "r²SCAN+rVV10 points that relax a cluster, with the search for lower states, in our DFT code, 3 runs (51 atoms): 211 to 349 s each on 16 vCPUs (AMD EPYC, Intel Xeon, Intel Xeon 6975P-C).", "PBEsol points that relax a cluster, with the search for lower states, in our DFT code, 2 runs (51 atoms): 71 to 202 s each on 16 vCPUs (AMD EPYC, Intel Xeon).", "rev-vdW-DF2 points that relax a cluster, with the search for lower states, in our DFT code, 2 runs (51 atoms): 64 to 654 s each on 16 vCPUs (AMD EPYC, Intel Xeon).", "HSE06+D3(BJ) single point of a cluster on its slab, with the search for lower states, in our DFT code, 2 runs (51 atoms): 32 to 53 s each on one H100.", "r²SCAN+rVV10 single points of a cluster lifted off its slab, with the search for lower states, in our DFT code, 2 runs (4 atoms): 114 to 169 s each on 8 vCPUs (Intel Xeon)."]}